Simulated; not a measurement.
{"formula": "Gd2O2(SO4)", "space_group": "C2/c", "property": "magnetic ground state among collinear orders", "method": {"name": "r²SCAN", "program": "dft", "known_error": "On compounds whose moments are Gd's in our tests, it told rightly whether a magnet has a net moment or is an antiferromagnet in 74 of 88, and gave a net moment to 14 of the 68 antiferromagnets. Its competing phases and elements may have used any of our builds. Put on one zero, their energies agreed within 0.13 meV per atom in nine of ten, but about one magnetic run in fifty ended in another state."}, "notes": ["The moments are spins alone, and a site's is that within a sphere whose radius is about 0.4 of its atom's shortest bond.", "The gap in r²SCAN is typically 20 to 30% too narrow, by our tests."], "caution": "Some of these results are doubtful; see the notes after them.", "structure": {"cell": {"a": 13.64, "b": 4.181, "c": 8.095, "beta": 107.66}, "sites": [["Gd", "8f", 0.1701, 0.008, 0.0844], ["S", "4e", 0, 0.4445, 0.25], ["O", "8f", 0.0007, 0.2344, 0.3987], ["O", "8f", 0.0933, 0.3573, 0.7966], ["O", "8f", 0.2458, 0.4826, 0.623]], "relaxed_in": "r²SCAN", "starting_structure": "a guess, made by putting other elements into another crystal's structure, and relaxing or resizing it with learned potentials"}, "values": {"magnetic_order": "antiferromagnetic", "kind_of_order_is_decided_in_this_method": true, "net_moment_μB_per_formula_unit": 0.0, "site_moments_μB": {"Gd": [6.86, -6.86]}, "list_of_orders": [{"order": "spins opposed in all of the Gd–Gd pairs at 3.54 Å, all at 3.57 Å and none at 4.42 Å", "energy_meV_per_magnetic_atom": -4.5}, {"order": "the ground state's order (spins opposed in all of the Gd–Gd pairs at 3.54 Å, all at 3.57 Å and all at 4.42 Å)", "energy_meV_per_magnetic_atom": -4.5}, {"order": "spins opposed in none of the Gd–Gd pairs at 3.54 Å, all at 3.57 Å and none at 4.42 Å", "energy_meV_per_magnetic_atom": -2.6}, {"order": "spins opposed in half of the Gd–Gd pairs at 3.54 Å, half at 3.57 Å and none at 4.42 Å", "energy_meV_per_magnetic_atom": -2.6}, {"order": "parallel spins", "energy_meV_per_magnetic_atom": 0}]}, "ground_state": {"method": "r²SCAN", "program": "dft", "energy_above_hull_meV_per_atom": 0}, "notes_on_the_results": {"notes": ["By their coarse meshes of k-points, the list's energies can be several meV off.", "Spins are opposed in all of the Gd–Gd pairs at 3.54 Å and in all at 3.57 Å. The spins form alternating (100) layers, 2.1 to 4.4 Å apart.", "This is the lowest state found from ten collinear starts. The list's distances and energies, per Gd, are from rougher runs with fewer k-points, on the structure relaxed from parallel spins. With the full k-points, and relaxed only where that promised a gain, this state lies 4.5 meV per Gd below parallel spins. Relaxing this order promised next to no gain, so its structure is the one to which the parallel start relaxed. The order that is lowest in the list has no final run to set against this one, so the pattern of the opposed spins is in doubt. The list leaves out further states, from −2.6 up."]}}